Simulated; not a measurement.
{"series": "Adsorption of compounds of Ta on bare β-Ga₂O₃(010)", "what_changes": "the ligands", "about": "These values are gathered from the members' own records, and the series may have further members that aren't given here. A pair of members is compared in the methods that have both. The methods disagree on it if two put it in opposite orders, each by more than any stated margin, and it's otherwise too close to tell if one is within that margin. Signs are counted likewise. A percentage is null where the mean size is within the margin. Agreement between methods doesn't show that they're right.", "quantities": [{"quantity": "adsorption energy, in eV", "methods_and_checks": ["Plane-wave PAW DFT, with one adsorbate in a periodic slab's cell. A learned potential proposed the poses, r²SCAN+rVV10 relaxed the best, and the other functionals took its lowest structure, which they relaxed again on metals and left as it was elsewhere, so another form may be lower in them. Each value is for the lowest structure found in which the adsorbate stays whole, counted from the clean slab and the free adsorbate, and is negative for binding. A member that reacted in every start, or in effect in its lowest structure, is missing. Reactions weren't searched for and no barrier was calculated, so a member with no remark on a lower product may be only metastable too. Members can also differ in their cell, as each one's coverage shows, and unlike surfaces in their slab's thickness and in how fully they're ended."], "members": [{"member": "TaCl5", "note": "0.7 per nm²; Ta bonded to the surface's O at 1.94 Å, with 1 Ta–Cl bond much stretched; counted from a metastable form of the clean slab; the search also met a lower product of a reaction, at -5.18 eV in r²SCAN+rVV10; its class is unchecked against measurements; its own record has a doubt", "r²SCAN+rVV10": -3.78, "rev-vdW-DF2": -3.2, "RPBE-D3": -2.82, "HSE06-D3": -3.93, "ωB97M-V": -3.91}, {"member": "Ta(NMe2)5", "note": "0.7 per nm²; Ta bonded to the surface's O at 2.08 Å, with 2 Ta–N bonds much stretched; counted from a metastable form of the clean slab; the search also met a lower product of a reaction, at -5.59 eV in r²SCAN+rVV10; its class is unchecked against measurements; its own record has a doubt", "r²SCAN+rVV10": -3.5, "rev-vdW-DF2": -2.75, "RPBE-D3": -2.51, "HSE06-D3": -3.49, "ωB97M-V": -3.66}, {"member": "Ta(NtBu)(NEt2)3", "note": "0.5 per nm²; Ta bonded to the surface's O at 2.27 Å; counted from a metastable form of the clean slab; its class is unchecked against measurements", "r²SCAN+rVV10": -4.09, "rev-vdW-DF2": -3.23, "RPBE-D3": -3.01, "HSE06-D3": -4.03, "ωB97M-V": -4.21}], "agreement": {"margin": 0.05, "all methods": {"on_each_member's_sign": {"agree": 3, "disagree": 0}, "on_each_pair's_order": {"agree": 2, "disagree": 0, "too_close_to_tell": 1}}, "rev-vdW-DF2 against r²SCAN+rVV10": {"on_each_member's_sign": {"agree": 3, "disagree": 0}, "on_each_pair's_order": {"agree": 2, "disagree": 0, "too_close_to_tell": 1}, "mean_difference": 0.73, "mean_absolute_difference_as_percent_of_the_mean_size": 19.3, "mean_absolute_difference_in_changes_between_members_as_percent_of_their_mean_size": 47.5}, "RPBE-D3 against r²SCAN+rVV10": {"on_each_member's_sign": {"agree": 3, "disagree": 0}, "on_each_pair's_order": {"agree": 3, "disagree": 0}, "mean_difference": 1.01, "mean_absolute_difference_as_percent_of_the_mean_size": 26.6, "mean_absolute_difference_in_changes_between_members_as_percent_of_their_mean_size": 20.3}, "HSE06-D3 against r²SCAN+rVV10": {"on_each_member's_sign": {"agree": 3, "disagree": 0}, "on_each_pair's_order": {"agree": 3, "disagree": 0}, "mean_difference": -0.0267, "mean_absolute_difference_as_percent_of_the_mean_size": 1.9, "mean_absolute_difference_in_changes_between_members_as_percent_of_their_mean_size": 35.6}, "ωB97M-V against r²SCAN+rVV10": {"on_each_member's_sign": {"agree": 3, "disagree": 0}, "on_each_pair's_order": {"agree": 3, "disagree": 0}, "mean_difference": -0.137, "mean_absolute_difference_as_percent_of_the_mean_size": 3.6, "mean_absolute_difference_in_changes_between_members_as_percent_of_their_mean_size": 6.8}}}]}